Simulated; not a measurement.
{"formula": "Y2AgIn3", "space_group": "P3m1", "property": "plasma frequency and Fermi velocity", "method": {"name": "r²SCAN", "program": "The DFT code and BoltzTraP2 26.3.1", "known_error": "In our tests on 28 metals, its plasma frequencies missed the measured ones by 13% in the median and were mostly too high, most of all in the magnets Fe and FeSn, at 1.7 and 2.6 times the measured."}, "notes": ["BoltzTraP2 interpolated the bands from 173 irreducible k-points. The sums over the Fermi surface are at 300 K, without spin–orbit coupling. The plasma frequency is Drude's, unscreened. All electrons are taken to have one mean free path λ, which isn't calculated. Correlations that make electrons heavier are left out."], "values": {"plasma_frequency_eV": 2.2, "rms_fermi_velocity_1e5_m_per_s": 5.2, "resistivity_times_mean_free_path_1e-16_ohm_m2": 54.5, "lowest_plasma_frequency_eV": 1.49, "highest_plasma_frequency_eV": 2.49, "resistivity_times_mean_free_path_along_best_axis_1e-16_ohm_m2": 43.8, "resistivity_times_mean_free_path_along_worst_axis_1e-16_ohm_m2": 107}, "structure": {"cell": {"a": 4.781, "c": 7.524}, "sites": [["Y", "1a", 0, 0, 0], ["Y", "1a", 0, 0, 0.4679], ["Ag", "1b", "1/3", "2/3", 0.1859], ["In", "1b", "1/3", "2/3", 0.7885], ["In", "1c", "2/3", "1/3", 0.256], ["In", "1c", "2/3", "1/3", 0.6756]], "relaxed_in": "r²SCAN", "starting_structure": "a guess, made by putting other elements into another crystal's structure, and relaxing or resizing it with learned potentials"}, "ground_state": {"method": "r²SCAN", "program": "dft", "energy_above_hull_meV_per_atom": 0, "magnetic_order": "none"}, "notes_on_the_results": {"notes": ["The plasma frequency is 2.49 eV in the ab plane and 1.49 along c, with a root mean square of 2.20. On their own k-mesh, these sums have 0.17 states per eV and atom at the Fermi level.", "The resistivity times λ is 43.8 × 10⁻¹⁶ Ω m² in the ab plane and 107 along c, with a harmonic mean of 54.5."]}, "run_times": {"this_property": ["r²SCAN single point with band energies, 2 runs (6 atoms, 384 k-points): 19 s (bands at 72 k-points) and 25 s (bands at 173 k-points) on 4 vCPUs (AMD EPYC).", "r²SCAN single point with band energies (6 atoms, 384 k-points, bands at 320 k-points): 17 s on 16 vCPUs (AMD EPYC).", "BoltzTraP2, band interpolation and Boltzmann transport, 2 runs (6 atoms, 4 bands): 6 s (173 irreducible k-points) and 8 s (72 irreducible k-points) on 4 vCPUs (AMD EPYC).", "Together these used 8.4 vCPU-minutes."]}}